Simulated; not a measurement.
{"formula": "Ba4As2S", "space_group": "I-42d", "property": "Bader charges", "method": {"name": "r²SCAN+rVV10, with Bader's analysis of the density", "program": "our DFT code", "known_error": "In our tests on over 100 crystals, our DFT code's and VASP's mean charges of an element differed by 0.01 e in the median, and by about 0.3 e at most, in perchlorates, where our DFT code's match a calculation with all the electrons."}, "notes": ["A Bader charge is not an oxidation state: in a salt it's usually smaller, and in an alloy it also counts how the atoms share the space.", "Our own script averages the atoms' charges, and gives any maximum of the density on a bond between two like atoms of a non-metal or metalloid to those atoms.", "The remaining notes are on the crystal's structure and ground state.", "The gap in r²SCAN+rVV10 is typically 20 to 30% too narrow, by our tests."], "structure": {"cell": {"a": 9.819, "c": 9.806}, "sites": [["Ba", "16e", 0.0692, 0.1837, 0.3083], ["As", "8d", 0.3729, 0.25, 0.125], ["S", "4a", 0, 0, 0]], "relaxed_in": "r²SCAN+rVV10", "starting_structure": "a guess, made by putting other elements into another crystal's structure, and relaxing or resizing it with learned potentials"}, "values": {"mean_charges_e": {"Ba": 1.3, "As": -1.85, "S": -1.49}, "mean_basin_volumes_Å3": {"Ba": 28.7, "As": 42.5, "S": 36.6}}, "ground_state": {"method": "r²SCAN+rVV10", "program": "our DFT code", "energy_above_hull_meV_per_atom": 0, "magnetic_order": "none"}, "run_times": {"this_property": ["Our DFT code, r²SCAN+rVV10 single point with Bader charges (14 atoms, 5×5×5 k-mesh): 52 s on 4 vCPUs (AMD EPYC)."]}}